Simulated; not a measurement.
{"formula": "Ti10AuSb5", "space_group": "I422", "property": "orbital make-up of the electronic states", "method": {"name": "r²SCAN, with Löwdin's projections of the states", "program": "our DFT code", "known_error": "In our tests on 61 crystals, our DFT code and VASP agreed within 0.05 eV on a centre and 1 point on a share nine times in ten, but another choice of orbitals often changes a share by 10 to 60% of itself, and typically moves a centre by 0.1 eV, or by 0.3 for an early metal's d and 0.7 for a metal's p."}, "notes": ["Our DFT code projects the states on free atoms' orbitals, made orthogonal by Löwdin's method, and our own script averages over energy, so counts and shares are approximate.", "A shell's centre is the mean energy of the middle 80% of its filled states, over all its element's atoms, and its marks are the means around their 10% and 90% points. Its count includes its share of the bonds, so a formally empty shell has one too.", "Energies are from the Fermi level, and states are counted down to −12 eV, or −17 for Ti 3d, Sb 5s and Sb 5p. A shell may have gaps between its marks, so its centre is a mean and needn't be a level. Weight in a distant band can pull a mark far out, and the centre too.", "Densities of states are of both spins, and are converged to about 5%, except beside narrow peaks and in dips. Those at the Fermi level are averaged over about 0.1 eV, so beside a steep edge they take in its tail.", "The rest of the states lies in shells that aren't named, such as most elements' outer s, or in no orbital, as between the atoms. Most metals' empty p shells aren't projected on, so their neighbours' counts and shares take in part of that weight.", "These states are calculated without spin–orbit coupling, which would split Au 5d and Sb 5p."], "values": {"filled_shells": {"Ti 3d": {"electrons_per_atom": 3.0, "centre_eV": -1.48, "lower_mark_eV": -4.7, "upper_mark_eV": -0.3}, "Au 5d": {"electrons_per_atom": 9.5, "centre_eV": -5.7, "lower_mark_eV": -6.5, "upper_mark_eV": -4.1}, "Sb 5s": {"electrons_per_atom": 1.5, "centre_eV": -10.6, "lower_mark_eV": -11.5, "upper_mark_eV": -7.7}, "Sb 5p": {"electrons_per_atom": 3.8, "centre_eV": -3.93, "lower_mark_eV": -6.0, "upper_mark_eV": -2.3}}, "states_at_the_fermi_level_per_eV_per_atom": 0.64, "mean_states_per_eV_per_atom_in_ranges_from_the_fermi_level": {"−1.5 to 0 eV": 1.01, "−0.3 to 0 eV": 0.62, "0 to 0.3 eV": 0.94, "0 to 1.5 eV": 0.99}, "shares_at_the_fermi_level_percent": {"Ti 3d": 89, "Sb 5p": 3, "Au 5d": 1, "the rest": 6}, "states_at_the_fermi_level_per_eV_per_atom_of_its_element": {"Ti 3d": 0.92, "Au 5d": 0.13, "Sb 5s": 0.008, "Sb 5p": 0.061}}, "structure": {"cell": {"a": 10.498, "c": 5.317}, "sites": [["Ti", "4c", 0, 0.5, 0], ["Ti", "16k", 0.0768, 0.2262, 0.7479], ["Au", "2a", 0, 0, 0], ["Sb", "2b", 0, 0, 0.5], ["Sb", "8j", 0.3365, 0.8365, 0.25]], "relaxed_in": "r²SCAN", "starting_structure": "a guess, made by putting other elements into another crystal's structure, and relaxing or resizing it with learned potentials"}, "ground_state": {"method": "r²SCAN", "program": "our DFT code", "energy_above_hull_meV_per_atom": 0, "magnetic_order": "none"}, "notes_on_the_results": {"notes": ["Within 1.5 eV of the Fermi level the density of states, per eV and atom and averaged over about 0.1 eV, is highest (1.69) at −0.85 eV. It stays above half of that from −1.13 to −0.33 eV. Within 1.5 eV of the Fermi level it is lowest (0.47) at the lower end of that range."]}, "run_times": {"this_property": ["Our DFT code, r²SCAN single point with density of states (16 atoms, 8×8×8 k-mesh, 14×14×14 k-mesh for the density of states): 2.1 min on 16 vCPUs (AMD EPYC)."]}}